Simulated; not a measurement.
{"film": "amorphous In–Ga–Zn oxide (In:Ga:Zn = 3:1:2)", "defect": "one added F", "series": "Added F atoms in amorphous In–Ga–Zn oxide (In:Ga:Zn = 3:1:2), from site to site", "method": "Plane-wave PAW DFT in our DFT code, at the one k-point (¼, ¼, ¼) and at the film's own fixed lattice. r²SCAN found the structures, with the middle of a smooth cutoff at 330 eV in the searches and then at 540 eV. HSE06, DD-PBE0 and HISS are single points at those structures, at 510 eV. DD-PBE0 has 1/ε∞ = 0.26 of exact exchange, by the film's calculated ε∞, and HISS is a double range-separated hybrid. An even number of electrons was relaxed without spin, and then tested for a lower magnetic state in r²SCAN, but not in the hybrids. \"HSE06, relaxed\" is no single point, but has each structure converged again in HSE06. At each charge DFT relaxed starting structures about the site. Where a first round of those gave a form of the wanted sort, with an even number of electrons, a learned potential proposed more. The lowest form of that sort was taken, which needn't be the lowest in the cell. Where hops were searched, it then settled, step by step, into any lower minimum that it reaches with its charge kept, either over less than 0.2 eV or, if that minimum is no hop away, by a way no higher than its lowest hop. The film wasn't annealed about it. Only the ion F⁻ was searched, between the film's atoms or in the place of an O that it pushes out. The first starts lay within about 3.5 Å of the chosen O, and were followed wherever they relaxed to. A hop moves the defect by over 1.5 Å, or changes which anions are bonded to each other. It keeps its charge all the way, and in r²SCAN has a barrier back of at least 0.15 eV. Ways on which the charge leaves for a band weren't aimed at, and don't count. A move of under 2.5 Å counts only if the ion both loses a metal and gains one. Changing places with an O was hardly searched. A hop may only cross the void that it's in, and leaving that can take several times as much, so the lowest doesn't show how mobile it is. A hop's barrier is r²SCAN's highest saddle over the start, with no zero-point energy or correction for images. Where it has several, those within 0.1 eV of that one were tested too, and some lower ones, as where its prefactor is large. Its rate adds the waiting time over any of them that lengthens the wait by a quarter or more in some method. An untested one may still be the slowest. A rate is along that one way, and counts no time in any minimum but the start. A hop's end may fall further. A single hop may be undone, so these aren't the activation energies of diffusion. Climbing-image nudged elastic bands (NEBs) ran towards the likeliest neighbouring minima. A saddle was sought at each hump, and any that converged was relaxed down both sides, until saddles, or NEBs with no hump, joined the two ends, or a few rounds had run. The lowest hops found are given, with each sort of end in turn. Rates are from harmonic transition-state theory with quantum modes and no thermal expansion, times Skodje and Truhlar's tunnelling factor for a parabolic barrier. A prefactor is one saddle's rate divided by exp(−barrier/kT), so it includes the zero-point energy, which the barrier leaves out. Every method's rate has r²SCAN's prefactor, in which any other mode within 15 cm⁻¹ of zero counts as 15. The modes are the whole cell's, at the lower cutoff. Structures and charges are r²SCAN's. A way that was still unjoined after a few rounds of NEBs was dropped, unless those put it under every joined hop, in which case more were run. In, Ga and Zn count as bonded to O, F or N within 2.65, 2.35 and 2.5 Å, and to Cl within 0.35 more. Two anions are bonded within 2.1 Å, or 2.3 with Cl. A metal's count of O leaves out an added O₂. Its bond to O is broken or made if it passes that length by 0.15 Å on both sides.", "film's_making": "The film is modelled by 7 cubic, periodic and stoichiometric cells of 168 atoms, with no surface and no hydrogen of their own. A learned potential cooled each from a melt, at 10 K/ps from 1,900 to 700 K, at no pressure. 1 more of this film's cells was dropped for beginning to crystallise. r²SCAN relaxed the cells to zero pressure, though a cube keeps a shear stress of about 1 GPa, and aged them: it put a vacancy (neutral, and +2) or a proton at each O, or a hydride beside each metal atom, relaxed, undid that and relaxed again, and kept any form that was over 0.04 eV lower with no O–O or metal–metal bond. A wider search can still find lower ones. A sputtered or ALD film isn't made so, and its structure may differ.", "known_errors": "At 14 sites of seven such defects in two compositions, r²SCAN's search was repeated with about twice the starts and paths. Two, of F and Cl in an O's place, found lower starts and hadn't ended. Of the others' 14 lowest barriers, eight stayed within 0.05 eV, and six fell, by 3 to 23%, so a lower hop is often missed. Converged again in cells four times as large, in r²SCAN at the lower cutoff, 13 barriers moved by 0.06 eV (root mean square; 4% of their mean), and one of them by about 20%. Another, which moves 26 atoms, didn't converge there. At the same structures, 94 r²SCAN barriers, none of them O₂'s, differed in VASP by 0.05 eV (root mean square; 4% of their mean), and the oxide ion's by 9%. Against the RPA at the same structures, 131 barriers of F, Cl, N₂ and the oxide ion differed by 8% in r²SCAN, 4% in HSE06, 5% in DD-PBE0 and 14% in HISS (root mean squares, over their mean of 1.3 eV). These defects' prefactors weren't tested, and nor was the harmonic approximation.", "lab_check": "We know of no measured barrier or rate that is surely this defect's, so these values are unchecked.", "cell": {"atoms": "In36 Ga12 Zn24 O96", "side_Å": 12.97, "film's_density_g/cm³": 6.19}, "site": "cell 1, site 154, an O that was chosen at random, apart from its cell's others", "charges": [{"charge": "−1", "start": {"it_is": "a fluoride ion", "its_anions": [{"atom": "F", "its_metals_(and_how_many_O_each_has)": "Zn at 1.94 Å (3 O), In at 2.18 Å (5 O)", "Bader_charge_e": -0.79}]}, "search": "21 relaxations at neighbouring places, 35 NEBs and 31 saddles, some of which may be the same", "hops": [{"hop": "F moves to another place", "found_by": "the search from cell 1, site 120, which reached this same start", "its_move_Å": 2.08, "its_metals": {"kept": "none", "lost": "InZn", "gained": "In2Zn2"}, "saddles_on_the_way": 1, "film's_change": {"furthest_move": "F by 2.08 Å", "move_over_0.5_Å": "1 F, 5 O and 1 In", "bonds_broken": "2 In–O and 2 Zn–O", "bonds_made": "2 In–O and 2 Zn–O"}, "saddle": {"its_unstable_mode_moves_most": "F", "its_anions": [{"atom": "F", "its_metals_(and_how_many_O_each_has)": "In at 2.18 Å (5 O), Zn at 2.22 Å (4 O)", "Bader_charge_e": -0.82}], "atoms_within_3.5_Å_of_the_moving_F_xyz": "F 0.00 0.00 0.00; In 1.82 -1.11 0.43; Zn -0.47 -1.45 -1.62; O -1.83 -0.12 -1.65; O 1.65 0.76 1.74; Zn -1.63 1.80 -1.00; O 0.42 -1.95 1.83; Zn -1.48 -1.99 1.12; In -0.13 0.17 2.73; O -1.13 1.85 1.89; O 0.97 -2.57 -0.96; In 0.64 2.67 1.06; O 2.67 -0.04 -1.29; O -2.05 -0.68 2.31; O 0.30 -0.61 -3.32; O -0.42 3.36 -0.68", "imaginary_wavenumber_cm⁻¹": 70}, "end": {"it_is": "a fluoride ion", "its_anions": [{"atom": "F", "its_metals_(and_how_many_O_each_has)": "Zn at 2.09 Å (3 O), In at 2.20 Å (5 O), Zn at 2.23 Å (4 O), In at 2.59 Å (5 O)", "Bader_charge_e": -0.81}]}, "end_over_the_start_eV": {"r²SCAN": 0.79, "HSE06": 0.86, "DD-PBE0": 0.86, "HISS": 0.93, "HSE06, relaxed": 0.86}, "barrier_eV": {"r²SCAN": 0.98, "HSE06": 1.09, "DD-PBE0": 1.1, "HISS": 1.19, "HSE06, relaxed": 1.1}, "barrier's_range_across_methods": {"eV": 0.22, "percent_of_their_mean": 20}, "zero-point_change_eV": -0.02, "rates": {"100 °C": {"prefactor_THz": 3.2, "log10_of_the_rate_per_second": {"r²SCAN": -0.7, "HSE06": -2.3, "DD-PBE0": -2.4, "HISS": -3.6, "HSE06, relaxed": -2.4}, "range_in_decades": 2.9}, "250 °C": {"prefactor_THz": 3.0, "log10_of_the_rate_per_second": {"r²SCAN": 3.1, "HSE06": 1.9, "DD-PBE0": 1.9, "HISS": 1.0, "HSE06, relaxed": 1.8}, "range_in_decades": 2.1}, "400 °C": {"prefactor_THz": 2.9, "log10_of_the_rate_per_second": {"r²SCAN": 5.2, "HSE06": 4.3, "DD-PBE0": 4.2, "HISS": 3.5, "HSE06, relaxed": 4.2}, "range_in_decades": 1.6}}}, {"hop": "F moves to another place", "its_move_Å": 4.22, "its_metals": {"kept": "none", "lost": "InZn", "gained": "In2Zn"}, "saddles_on_the_way": 1, "film's_change": {"furthest_move": "F by 4.22 Å", "move_over_0.5_Å": "1 F, 5 O and 1 In", "bonds_broken": "2 In–O and 2 Zn–O", "bonds_made": "2 In–O and 2 Zn–O"}, "saddle": {"its_unstable_mode_moves_most": "F", "its_anions": [{"atom": "F", "its_metals_(and_how_many_O_each_has)": "In at 2.04 Å (4 O), In at 2.17 Å (5 O)", "Bader_charge_e": -0.79}], "atoms_within_3.5_Å_of_the_moving_F_xyz": "F 0.00 0.00 0.00; In -0.53 -1.86 0.63; In 1.31 1.40 -1.01; O -1.19 0.99 1.93; O 0.80 -0.17 -2.41; Zn 0.57 0.64 2.56; O -0.19 2.76 -0.38; O 2.82 0.10 -0.49; O 1.35 -2.63 0.46; O 0.48 -1.38 2.66; O -1.47 -2.61 -1.12; In 2.35 -1.78 -1.25; O 1.84 2.02 2.01; O -2.29 -1.95 1.65; In -1.94 2.68 0.96", "imaginary_wavenumber_cm⁻¹": 58}, "end": {"it_is": "a fluoride ion", "its_anions": [{"atom": "F", "its_metals_(and_how_many_O_each_has)": "Zn at 2.04 Å (4 O), In at 2.14 Å (5 O), In at 2.37 Å (5 O)", "Bader_charge_e": -0.8}]}, "end_over_the_start_eV": {"r²SCAN": 0.72, "HSE06": 0.88, "DD-PBE0": 0.89, "HISS": 1.09, "HSE06, relaxed": 0.88}, "barrier_eV": {"r²SCAN": 1.48, "HSE06": 1.53, "DD-PBE0": 1.55, "HISS": 1.71, "HSE06, relaxed": 1.55}, "barrier's_range_across_methods": {"eV": 0.23, "percent_of_their_mean": 14}, "zero-point_change_eV": -0.02, "rates": {"100 °C": {"prefactor_THz": 1.2, "log10_of_the_rate_per_second": {"r²SCAN": -7.9, "HSE06": -8.6, "DD-PBE0": -8.8, "HISS": -11.0, "HSE06, relaxed": -8.8}, "range_in_decades": 3.0}, "250 °C": {"prefactor_THz": 1.1, "log10_of_the_rate_per_second": {"r²SCAN": -2.3, "HSE06": -2.7, "DD-PBE0": -2.9, "HISS": -4.4, "HSE06, relaxed": -2.8}, "range_in_decades": 2.2}, "400 °C": {"prefactor_THz": 1.0, "log10_of_the_rate_per_second": {"r²SCAN": 0.9, "HSE06": 0.5, "DD-PBE0": 0.4, "HISS": -0.8, "HSE06, relaxed": 0.4}, "range_in_decades": 1.7}}}, {"hop": "F moves to another place", "its_move_Å": 3.6, "its_metals": {"kept": "none", "lost": "InZn", "gained": "In2Zn"}, "saddles_on_the_way": 2, "film's_change": {"furthest_move": "F by 3.60 Å", "move_over_0.5_Å": "1 F and 4 O", "bonds_broken": "2 In–O and 2 Zn–O", "bonds_made": "1 In–O, 1 Ga–O and 1 Zn–O"}, "saddle": {"its_unstable_mode_moves_most": "F", "its_anions": [{"atom": "F", "its_metals_(and_how_many_O_each_has)": "Zn at 2.05 Å (4 O), In at 2.06 Å (4 O)", "Bader_charge_e": -0.8}], "atoms_within_3.5_Å_of_the_moving_F_xyz": "F 0.00 0.00 0.00; Zn -1.83 -0.49 -0.77; In 0.66 -0.04 1.95; O 1.97 1.26 -1.05; O -1.10 0.63 -2.39; O -1.23 -2.35 -0.60; Ga 0.58 1.43 -2.28; In 0.76 -2.54 -1.22; O -1.12 -0.63 2.71; O 2.39 -1.03 1.62; O -3.02 0.63 0.25; O 0.20 1.96 2.59; In 3.46 -0.44 -0.14", "imaginary_wavenumber_cm⁻¹": 65}, "end": {"it_is": "a fluoride ion", "its_anions": [{"atom": "F", "its_metals_(and_how_many_O_each_has)": "Zn at 1.99 Å (3 O), In at 2.18 Å (4 O), In at 2.36 Å (5 O)", "Bader_charge_e": -0.8}]}, "end_over_the_start_eV": {"r²SCAN": 0.8, "HSE06": 0.83, "DD-PBE0": 0.84, "HISS": 0.93, "HSE06, relaxed": 0.83}, "barrier_eV": {"r²SCAN": 1.62, "HSE06": 1.65, "DD-PBE0": 1.67, "HISS": 1.91, "HSE06, relaxed": 1.66}, "barrier's_range_across_methods": {"eV": 0.29, "percent_of_their_mean": 17}, "zero-point_change_eV": -0.03, "other_saddles_that_slow_it": [{"over_r²SCAN's_highest_eV": {"r²SCAN": -0.02, "HSE06": 0.02, "DD-PBE0": 0.02, "HISS": 0.04}, "imaginary_wavenumber_cm⁻¹": 56, "zero-point_change_eV": -0.05, "prefactor_THz": {"100 °C": 4.2, "250 °C": 3.3, "400 °C": 2.9}}], "rates": {"100 °C": {"prefactor_THz": 1.5, "log10_of_the_rate_per_second": {"r²SCAN": -9.7, "HSE06": -10.3, "DD-PBE0": -10.6, "HISS": -13.9, "HSE06, relaxed": -10.5}, "range_in_decades": 4.2}, "250 °C": {"prefactor_THz": 1.2, "log10_of_the_rate_per_second": {"r²SCAN": -3.6, "HSE06": -4.0, "DD-PBE0": -4.2, "HISS": -6.6, "HSE06, relaxed": -4.1}, "range_in_decades": 3.0}, "400 °C": {"prefactor_THz": 1.1, "log10_of_the_rate_per_second": {"r²SCAN": -0.2, "HSE06": -0.5, "DD-PBE0": -0.6, "HISS": -2.5, "HSE06, relaxed": -0.6}, "range_in_decades": 2.3}}, "notes": ["Its rates count the other saddle given too, while the barrier and the prefactor beside them are those of r²SCAN's highest alone. A height over it is from single points at both saddles, as the search left them, with spin tested only at a narrow gap. Relaxed HSE06 takes HSE06's."]}], "barriers_of_the_other_hops_that_were_found,_in_r²SCAN_at_the_lower_cutoff_eV": [1.92, 1.97, 1.99]}], "note_on_the_runs": "A run of rough relaxations has up to four, with the time of all and the steps of the longest.", "run_times": ["rough r²SCAN relaxations of a search, in our DFT code, 12 runs (169 atoms): 116 to 1,946 s each on 4 vCPUs (AMD EPYC, Intel Xeon).", "rough r²SCAN bands, with their saddles and descents, in our DFT code, 66 runs (169 atoms): 443 to 7,863 s each on 4 vCPUs (AMD EPYC, AMD EPYC 9755, Intel Xeon).", "r²SCAN saddle search and single point, in our DFT code, 4 runs (169 atoms): 216 to 390 s each on 8 vCPUs (AMD EPYC, AMD EPYC 9755, Intel Xeon).", "single points in HSE06, DD-PBE0, HISS, with the search for lower states, in our DFT code, 8 runs (169 atoms): 40 to 55 s each on one H100.", "HSE06 saddle search and single point, in our DFT code, 4 runs (169 atoms): 29 to 38 s each on one H100.", "r²SCAN relaxation and single point, in our DFT code, 4 runs (169 atoms): 222 to 288 s each on 8 vCPUs (AMD EPYC, AMD EPYC 9755).", "HSE06 relaxation and single point, in our DFT code, 4 runs (169 atoms): 24 to 25 s each on one H100.", "the whole cell's rough r²SCAN force constants, by finite differences, in our DFT code, 7 runs (169 atoms): 199 to 229 s each on one H100.", "single points in r²SCAN, HSE06, DD-PBE0, HISS, with the search for lower states, in our DFT code, 2 runs (169 atoms): 50 to 55 s each on one H100."]}